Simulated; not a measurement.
{"title": "Diffusion of Pd through orthorhombic MoN, as an interstitial", "series": ["Guests in orthorhombic MoN, between the sites", "Pd in conducting nitrides, between the sites"], "method": "Plane-wave PAW DFT in our DFT code, in a neutral periodic cell of the ideal crystal, of fixed size, at 0 K, with no zero-point energy or spin–orbit coupling. The learned potential PET-OMat-S 1.0 proposed starting structures, and gives none of the values. r²SCAN relaxed them with quicker settings: a 2×2×2 k-mesh, a smearing of 0.2 eV, coarser grids, larger cores for a host's late metals, and plane waves that fade out around 390 eV. r²SCAN's energies are single points at those structures, on a 7×7×6 mesh (interpolated from a coarser one) with that cutoff at 510 eV and a search for lower electronic and magnetic states, and are extrapolated from a smearing of 0.1 eV to none. PBEsol, RPBE and optB86b-vdW gave single points on the coarse mesh, with spin only where r²SCAN has moments and with those structures stretched to each one's own lattice, and take r²SCAN's correction for the mesh.", "search": "The potential found 27 forms and tried 121 paths between them. r²SCAN then made 28 relaxations, screened the saddles that could matter by single points, and made 19 climbing-image elastic bands, from bent starts. No saddle's vibrations were calculated. The search lets the guest push out a host atom that stays near, but adds no other defect to the ideal crystal. This is diffusion through the perfect lattice, while in a real film grain boundaries are often much faster.", "definitions": "The migration barrier is the highest saddle of the lowest path found on which the guest can travel without end, over the defect's lowest form. The highest saddle over the guest's own element is the solution energy plus the barrier. The guest comes from face-centred cubic Pd. A relaxation volume is by how much the defect would swell the crystal at a fixed shape (which the bulk modulus also assumes), and directions are on the conventional cell's three axes.", "known_errors": "Interstitials' barriers in compounds haven't been checked against measurements. In tests, a final mesh 1.6 times as dense moved 9 barriers by 0.01 eV on average (0.4% of their size, and 0.03 eV at most), and 21 vacancies' formation energies by 0.03 eV on average (1.4% of their size, and 0.13 eV at most). Cells of twice the size moved 14 barriers by 0.09 eV on average (3.0% of their size, and 0.39 eV at most), and 12 vacancies' formation energies by 0.07 eV on average (2.3% of their size, and 0.29 eV at most). VASP in our DFT code's place moved 7 barriers by 0.01 eV on average (0.3% of their size, and 0.02 eV at most), and 4 vacancies' formation energies by 0.01 eV on average (0.3% of their size, and 0.02 eV at most). The search can miss a lower path or form. Of 53 routes that a test searched again, twice as hard and with other potentials, 4 ended with a saddle or a resting form over 0.1 eV lower, and 2 with one that much higher, by up to 23% of the barrier. ", "doubts": ["Some of these results are doubtful; see the notes after them."], "host": {"name": "orthorhombic MoN", "structure": "MnP type, a distortion of the NiAs stacking, as a model of the hexagonal δ phase, which is unstable at 0 K in r²SCAN", "space_group": "Pnma (62)", "r²SCAN lattice constants, Å": [5.619, 2.854, 5.016], "r²SCAN bulk modulus, GPa": 355, "supercell": "96 sites, at least 10.24 Å from their images", "formation energy, eV per atom": {"r²SCAN": -0.51, "PBEsol": -0.61, "RPBE": -0.22, "optB86b-vdW": -0.59}, "r²SCAN mean Bader charges, e": {"Mo": 1.48, "N": -1.48}, "r²SCAN chemical potentials, in eV from the pure elements'": {"Mo-rich": {"Mo": 0.0, "N": -1.03}, "N-rich": {"Mo": -1.03, "N": 0.0}}}, "values": {"migration barrier, eV": {"r²SCAN": 2.2, "PBEsol": 2.44, "RPBE": 2.29, "optB86b-vdW": 2.4}, "solution energy, eV": {"r²SCAN": 8.09, "PBEsol": 7.66, "RPBE": 7.29, "optB86b-vdW": 7.59}, "highest saddle over the guest's own element, eV": {"r²SCAN": 10.29, "PBEsol": 10.1, "RPBE": 9.58, "optB86b-vdW": 9.99}, "directions": "That barrier is for travel along [0 1 0] or any equivalent.", "migration barrier in all three dimensions, eV": {"r²SCAN": 2.54, "PBEsol": 2.8, "RPBE": 2.56, "optB86b-vdW": 2.69}, "with the guest never resting on a host atom's site": {"lowest such form over the lowest of all, eV": {"r²SCAN": 0.95, "PBEsol": 1.06, "RPBE": 1.14, "optB86b-vdW": 1.09}, "migration barrier from that form, eV": {"r²SCAN": 1.59, "PBEsol": 2.11, "RPBE": 1.63, "optB86b-vdW": 1.89}}, "agreement": "r²SCAN, PBEsol, RPBE and optB86b-vdW put the migration barrier from 2.20 to 2.44 eV, a spread of 11% of r²SCAN's value."}, "rates": {"about": "Each is log₁₀ of a rate in s⁻¹, as ν exp(−E/kT) with that functional's energy. ν is 2.6 THz, the frequency in a sine-shaped well of the limiting hop's r²SCAN height, length and mass. That leaves out the entropy and the number of equivalent hops, which can add two or more decades, and an error of 0.1 eV is 0.75 decades at 400 °C.", "one interstitial's passages over the highest saddle": {"100 °C": {"r²SCAN": -17.3, "PBEsol": -20.5, "RPBE": -18.6, "optB86b-vdW": -19.9}, "400 °C": {"r²SCAN": -4.0, "PBEsol": -5.9, "RPBE": -4.8, "optB86b-vdW": -5.5}, "800 °C": {"r²SCAN": 2.1, "PBEsol": 1.0, "RPBE": 1.6, "optB86b-vdW": 1.2}}}, "the lowest form, in r²SCAN": {"form": "The guest is on a site of N, 0.04 Å from its centre. Empty or shared site: N (3.4 Å from the guest). An atom of N (2.7 Å from the guest) lies off the sites, 1.35 Å from an atom of N. An atom of N (3.9 Å from the guest) lies off the sites, 1.35 Å from an atom of N.", "guest's nearest atoms' distances, Å": {"Mo": [2.4, 2.41, 2.43, 2.43, 2.44, 2.45], "N": [2.68, 2.83, 2.87, 2.91, 2.91, 2.91, 3.01]}, "guest's Bader charge, e": -0.71, "guest's Bader volume, Å³": 14.7, "guest's moment, μB": 0.0, "relaxation volume, Å³": 22.7, "atoms around the guest (x y z from it, Å)": "Mo 1.44 -1.61 1.07; Mo 1.44 0.08 -1.93; Mo 1.46 1.60 1.09; Mo -1.55 -1.67 0.86; Mo -1.44 1.62 1.12; Mo -1.51 -0.20 -1.92; N -2.16 1.38 -0.78; N 0.04 2.83 0.02; N 0.04 -2.87 0.00; N -0.12 -1.44 2.52; N -0.02 -1.44 -2.53; N -0.13 1.41 -2.55; N 0.00 1.46 2.63; N 2.67 1.44 -0.78; N 2.68 -1.45 -0.85; N -2.77 0.00 1.71; N 2.82 -0.02 1.74; N -2.93 -1.38 -0.78"}, "the highest saddle, in r²SCAN": {"on a hop in which": "the guest moves 1.72 Å, an atom of N moves 1.53 Å and an atom of Mo moves 1.38 Å", "guest's nearest atoms' distances, Å": {"N": [1.86, 2.29, 2.32, 2.42], "Mo": [2.23, 2.27]}, "guest's Bader charge, e": 0.01, "guest's Bader volume, Å³": 12.5, "guest's moment, μB": 0.0, "relaxation volume, Å³": 24.1, "atoms around the guest (x y z from it, Å)": "N -1.63 -0.83 -0.35; Mo 1.02 0.79 -1.82; Mo 0.91 -1.04 1.80; N -0.60 2.18 -0.34; N 2.15 0.65 0.58; N -0.65 0.63 2.24; Mo -2.13 0.88 -1.28; Mo -2.14 -0.71 1.55; Mo 0.80 -2.26 -1.34; Mo 0.75 2.20 1.49; N 2.08 -2.22 0.47; N -0.71 0.68 -2.93; Mo -2.09 2.05 1.20; N 2.29 -0.80 -2.09; N -0.76 -2.21 2.19; Mo -2.13 -2.42 -1.26"}, "path": {"about": "Energies here are r²SCAN's with the quicker settings, over form A, which is the lowest with the final ones. These hops can be repeated without end, and each round advances the guest by 2.85 Å along [0 1 0] on average.", "forms": {"A": {"energy, eV": 0.0, "form": "The guest is on a site of N, 0.04 Å from its centre. Empty or shared site: N (3.4 Å from the guest). An atom of N (2.7 Å from the guest) lies off the sites, 1.35 Å from an atom of N. An atom of N (3.9 Å from the guest) lies off the sites, 1.35 Å from an atom of N."}, "B": {"energy, eV": 0.99, "form": "The guest lies off the sites, 1.53 Å from the nearest."}, "C": {"energy, eV": 1.0, "form": "The guest lies off the sites, 1.56 Å from the nearest."}, "D": {"energy, eV": 1.39, "form": "The guest lies off the sites, 0.89 Å from the nearest. Empty or shared site: Mo (0.9 Å from the guest). An atom of Mo (2.3 Å from the guest) lies off the sites, 1.9 Å from an atom of N."}, "E": {"energy, eV": 1.55, "form": "The guest is on a site of N, 0.28 Å from its centre. An atom of N lies off the sites, 1.86 Å from the guest."}}, "hops": [{"from": "B", "to": "C", "in which": "an atom of N moves 0.66 Å", "top, eV": 1.08}, {"from": "C", "to": "D", "in which": "the guest moves 1.44 Å and an atom of Mo moves 1.21 Å", "top, eV": 1.89}, {"from": "D", "to": "E", "in which": "the guest moves 1.72 Å, an atom of N moves 1.53 Å and an atom of Mo moves 1.38 Å", "top, eV": 2.16}, {"from": "E", "to": "D", "in which": "the guest moves 1.72 Å, an atom of N moves 1.53 Å and an atom of Mo moves 1.38 Å", "top, eV": 2.16}, {"from": "D", "to": "C", "in which": "the guest moves 1.44 Å and an atom of Mo moves 1.21 Å", "top, eV": 1.89}, {"from": "C", "to": "B", "in which": "an atom of N moves 0.66 Å", "top, eV": 1.08}]}, "notes_on_the_results": {"doubts": ["With the quicker settings the perfect supercell distorts by itself, and gains 0.07 eV. Its defects may distort it differently, so their energies are uncertain by about that much."]}, "run_times": ["r²SCAN relaxation of the perfect supercell, in our DFT code (96 atoms): 48 s on 16 vCPUs (AMD EPYC).", "r²SCAN single points at the full cutoff, on the fine mesh with a search for lower electronic states, and on the coarse mesh, in our DFT code (96 atoms): 607 s on 16 vCPUs (AMD EPYC).", "single points in PBEsol, RPBE, optB86b-vdW, in our DFT code (96 atoms): 63 s on 8 vCPUs (AMD EPYC).", "relaxations of a reference crystal or molecule in each functional, in our DFT code, 8 runs (1 to 8 atoms): 6 to 66 s each on 8 vCPUs (AMD EPYC, Intel Xeon).", "a search for forms and paths with the learned potential PET-OMat-S 1.0, which only proposes structures (97 atoms): 934 s on 8 vCPUs (AMD EPYC).", "a stretch of the search for the lowest path, which is many r²SCAN relaxations and elastic bands, in our DFT code (97 atoms): 546 s on one H100.", "r²SCAN single points at the full cutoff, on the fine mesh with a search for lower electronic states, and on the coarse mesh, in our DFT code, 8 runs (97 atoms): 30 to 42 s each on one H100.", "single points in PBEsol, RPBE, optB86b-vdW, in our DFT code (97 atoms): 36 s on one H100."]}